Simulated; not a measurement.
{"property": "ideal tensile strength", "host": "Ag3Sn", "host_structure": "D0a", "load": "tension along [0 1 0]", "series": ["Ideal strengths of D0a Ag3Sn", "The ideal strength of D0a crystals in tension along [0 1 0]"], "definition": "The crystal is stretched along [0 1 0], which is z, with its atoms and the other five stresses relaxed. The x axis is along [1 0 0]. The ideal strength is the first peak of the true stress against the engineering strain, along a path that keeps the cell's periodicity and the symmetry that the load leaves. It is an upper bound for a crystal with no defects, and real ones usually fail far below it.", "method": "r²SCAN, PBEsol and RPBE each relaxed the crystal and followed its own path, in VASP 6.6.1 (a patched build), in a cell of 8 atoms with 648 k-points and Methfessel–Paxton smearing of 0.2 eV. All values are from plane waves to 600 eV and the PAW datasets Ag_sv_GW and Sn_d_GW. Stresses were corrected for the basis's Pulay stress. An optimiser of ours relaxed whatever the load's symmetry leaves free, until what was left should change the stress by about 1% or 0.02 GPa, though a point, even the peak, can be some 6% high where the crystal is about to give way. The highest point was then nudged, within that symmetry, and relaxed again more tightly. A fall of under 2% or 0.12 GPa isn't counted as a peak. The peak is the highest calculated point, so its strain can be off by half a step, and its stress can be about 2% low. The runs had no spin. r²SCAN's path was tested near its highest stress, and further back if it was unstable there. The test took the phonons by finite displacements (Phonopy), at the 4 wavevectors of a supercell of 32 atoms with 64 k-points, and long waves in every direction from the elastic constants under that stress. It misses instabilities at other wavevectors, and any that has healed by that strain. Wavevectors are in the conventional cell's reciprocal vectors. A long wave's stiffness isn't given where a phonon at Γ is imaginary. There is no spin–orbit coupling, zero-point motion or temperature.", "known_errors": "On the cases calculated so far, the main method missed its check against published measurements, most of them taken from abstracts or at second hand: the limit in tension should be at least the strength of the best whiskers, nanowires and sheets, and was 2.4 times that at the median of 31 axes. But it was over 10% below in 5, mostly fcc metals along [1 1 0], whose measurements are themselves doubtful. Over all, the order was right in 84% of the pairs whose measurements differ by over 30%. In a sample of cases, a finer k-mesh with less smearing moved most peaks by under 1%, but several metals' by up to 7%. Where a curve pauses, the mesh can also decide whether that pause counts as the first peak, and so change the value severalfold. Single points in a second code, our DFT code, on the same structures gave most peak stresses within 2%, and all over 1 GPa within 6%. A metal's first slope is less certain than its peak. ", "doubts": ["Some of these results are doubtful; see the notes after them."], "peak_stress_GPa": {"r2SCAN": 6.37, "PBEsol": 8.02, "RPBE": 4.72}, "agreement": "The methods span 3.3 GPa, or 52% of their mean size.", "strain_at_the_peak_percent": {"r2SCAN": 37.5, "PBEsol": 30.0, "RPBE": 27.5}, "how_the_path_ends": {"r2SCAN, PBEsol and RPBE": "The stress passes through a smooth peak."}, "earlier_instability": "In r²SCAN the path becomes unstable at about 10.8% strain and 5.06 GPa, which is 79% of its highest stress, by a soft phonon at Γ. Beyond that the crystal would leave this path. It may fail there, or turn into a less symmetric form that carries more, which wasn't followed.", "peak_stress_over_modulus_under_this_load_r2SCAN": 0.086, "unstrained_crystal": {"space_group": "Pmmn (59)", "conventional_cell_to_which_the_indices_refer": {"r2SCAN": {"a_ang": 6.041, "b_ang": 4.814, "c_ang": 5.19}, "PBEsol": {"a_ang": 5.95, "b_ang": 4.762, "c_ang": 5.133}, "RPBE": {"a_ang": 6.18, "b_ang": 4.938, "c_ang": 5.313}}, "modulus_under_this_load_from_the_elastic_constants_r2SCAN_GPa": 74, "the_same_from_a_parabola_through_the_path's_first_three_points_r2SCAN_GPa": 75, "structure_r2SCAN": {"cell_ang": [[0.0, 0.0, 4.814], [6.041, 0.0, 0.0], [0.0, 5.19, 0.0]], "atoms_ang": ["Ag 0.000 3.499 2.407", "Ag 3.020 1.691 0.000", "Ag 1.514 4.342 0.000", "Ag 4.527 4.342 0.000", "Ag 1.506 0.848 2.407", "Ag 4.534 0.848 2.407", "Sn 0.000 1.718 0.000", "Sn 3.020 3.472 2.407"]}}, "path_r2SCAN": {"columns": ["strain_percent", "stress_GPa", "energy_meV_per_atom", "volume_change_percent", "strain_along_x_percent", "strain_along_y_percent", "the_Ag–Ag_bond_that_stretches_most_ang"], "rows": ["0.0 | -0.01 | 0.0 | 0.0 | 0.0 | 0.0 | 2.944", "1.0 | 0.73 | 0.4 | 0.3 | -0.4 | -0.4 | 2.96", "2.5 | 1.79 | 2.7 | 0.7 | -0.9 | -0.9 | 2.986", "5.0 | 3.09 | 9.9 | 1.5 | -1.8 | -1.6 | 3.029", "7.5 | 4.05 | 20.0 | 2.4 | -2.7 | -2.1 | 3.074", "10.0 | 4.92 | 32.7 | 3.5 | -3.4 | -2.6 | 3.117", "12.5 | 5.37 | 47.0 | 4.6 | -3.9 | -3.2 | 3.163", "15.0 | 5.7 | 62.1 | 5.9 | -4.3 | -3.8 | 3.224", "17.5 | 5.88 | 77.8 | 7.2 | -4.7 | -4.3 | 3.285", "20.0 | 5.88 | 93.5 | 8.5 | -5.0 | -4.8 | 3.358", "22.5 | 5.98 | 109.2 | 10.0 | -5.3 | -5.2 | 3.435", "25.0 | 6.1 | 125.2 | 11.6 | -5.5 | -5.5 | 3.519", "27.5 | 6.2 | 141.4 | 13.2 | -5.8 | -5.7 | 3.595", "30.0 | 6.28 | 157.7 | 15.0 | -6.0 | -5.9 | 3.665", "32.5 | 6.33 | 174.0 | 16.7 | -6.2 | -6.1 | 3.744", "35.0 | 6.36 | 190.4 | 18.6 | -6.3 | -6.2 | 3.827", "37.5 | 6.37 | 206.8 | 20.5 | -6.5 | -6.3 | 3.925", "40.0 | 6.31 | 223.2 | 22.4 | -6.7 | -6.4 | 4.031", "42.5 | 6.2 | 239.3 | 24.3 | -6.8 | -6.4 | 4.154"]}, "tests_of_stability_r2SCAN": {"columns": ["strain_percent", "lowest_phonon", "stiffness_of_the_softest_long_wave_GPa"], "rows": ["10.0 | 0.43 THz at q = (0.5, 0, 0.5) | 11.2", "12.5 | 0.73i THz at Γ | –", "15.0 | 1.08i THz at Γ | –", "17.5 | 1.38i THz at Γ | –", "27.5 | 2.29i THz at Γ | –"]}, "path_PBEsol_strain_percent_and_stress_GPa": "0.0 0.01; 1.0 0.82; 2.5 1.93; 5.0 3.41; 7.5 4.8; 10.0 5.92; 12.5 6.68; 15.0 7.2; 17.5 7.56; 20.0 7.73; 22.5 7.88; 25.0 7.95; 27.5 8.01; 30.0 8.02; 32.5 7.97; 35.0 7.91; 37.5 7.8", "path_RPBE_strain_percent_and_stress_GPa": "0.0 0.03; 1.0 0.6; 2.5 1.33; 5.0 2.34; 7.5 3.22; 10.0 3.73; 12.5 4.15; 15.0 4.48; 17.5 4.67; 20.0 4.68; 22.5 4.69; 25.0 4.7; 27.5 4.72; 30.0 4.66; 32.5 4.58", "at_the_highest_stress_r2SCAN": {"space_group": "Pmmn (59)", "stresses_xx_yy_zz_yz_xz_xy_GPa_tension_positive": [0.0, -0.01, 6.37, 0.0, 0.0, 0.0], "bonds_in_the_cell_with_their_lengths_unstrained_and_here_ang": ["4 Ag–Ag: 2.94 to 3.93", "4 Ag–Sn: 2.99 to 3.93", "8 Ag–Ag: 2.97 to 3.62", "8 Ag–Sn: 2.97 to 3.61", "4 Ag–Ag: 2.95 to 2.81", "4 Ag–Sn: 2.98 to 2.82", "2 Ag–Ag: 3.03 to 2.85", "4 Ag–Sn: 3.02 to 2.82", "4 Ag–Sn: 3.03 to 2.82", "2 Ag–Ag: 3.01 to 2.80", "4 Ag–Ag: 3.05 to 2.80"], "structure": {"cell_ang": [[0.0, 0.0, 6.619], [5.649, 0.0, 0.0], [0.0, 4.863, 0.0]], "atoms_ang": ["Ag 0.000 3.484 3.309", "Ag 2.824 1.379 0.000", "Ag 1.426 3.807 0.000", "Ag 4.223 3.807 0.000", "Ag 1.398 1.055 3.309", "Ag 4.251 1.055 3.309", "Sn 0.000 1.372 0.000", "Sn 2.824 3.491 3.309"]}}, "notes_on_the_results": {"doubts": ["In r²SCAN the structure changes abruptly, or the stress dips, just past 17.5% strain and 5.88 GPa, so its highest stress may be another form's."]}, "run_times": ["r²SCAN relaxation of the crystal, in VASP (8 atoms): 1,556 s on 32 vCPUs (AMD EPYC).", "r²SCAN relaxations along the path, in VASP, 5 runs (8 atoms): 1,342 to 1,703 s each on 32 vCPUs (AMD EPYC, Intel Xeon).", "r²SCAN phonons and stiffness of the unstrained crystal, in VASP (32 atoms): 25,484 s on 32 vCPUs (AMD EPYC).", "r²SCAN phonons and stiffness of the strained crystal, in VASP, 5 runs (32 atoms): 11,393 to 30,372 s each on 32 vCPUs (AMD EPYC, Intel Xeon).", "PBEsol relaxation of the crystal, in VASP (8 atoms): 314 s on 32 vCPUs (AMD EPYC).", "PBEsol relaxations along the path, in VASP, 3 runs (8 atoms): 1,109 to 1,365 s each on 32 vCPUs (AMD EPYC, Intel Xeon).", "RPBE relaxation of the crystal, in VASP (8 atoms): 453 s on 32 vCPUs (AMD EPYC).", "RPBE relaxations along the path, in VASP, 3 runs (8 atoms): 689 to 1,351 s each on 32 vCPUs (AMD EPYC)."]}